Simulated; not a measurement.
{"material": "Fdd2 Ba₃P₄(110) on Pbam PbZrO₃(001)", "family": "junctions of semiconductors and insulators", "design": {"substrate": "PbZrO3", "film": "Ba3P4", "fit": 1}, "method": "One abrupt interface between two stoichiometric slabs in vacuum, at 0 K, with the film strained to the substrate. Indices are on the axes of each space group's standard setting. Each crystal was relaxed beforehand in r²SCAN+rVV10 in VASP. The learned potential PET-MAD ranked its faces and endings, and with D3 chose the arrangement, and but for magnetic metals and some other magnets set the film's thinning and inner displacements and each slab's far face, which DFT holds as they are. r²SCAN+rVV10 in our DFT code (PAW, 480 eV, dipole correction) relaxed up to 6 Å on each side of the interface, and the same atoms of each slab alone, for up to three pairs of endings. The values are those of the pair with the highest work of separation less the cost of its two cuts, which is the potential's less what the bare slabs gain in DFT. Band edges are those of the unstrained bulk crystals in HSE06, plus any spin–orbit shift from r²SCAN in VASP, lined up by the atoms' potentials in each slab's middle, and followed to the interface along any field there.", "check_against_measurements": {"summary": "The valence offsets were compared with published measurements on 103 pairs, whatever face was measured, and the conduction offsets on 40, many of them derived from measured gaps. They were 0.91 and 0.93 eV off (root mean square). Half of the valence offsets were within 0.38 eV, but 19 missed by over 1 eV, and the worst by 3.9 eV. Sorted afterwards, those with a face that is said to be made neutral by a partly filled plane, or with a warning of a field, did no better than predicting no change, and those with a gap of over 6 eV were about 1.2 eV off. The work and the dipole are unchecked. About a fifth of the library was added after this comparison: most of its magnets, ordered alloys and semimetals, every crystal of over 24 atoms, and those with Pr, Nd or a noble gas.", "properties": {"valence offset": {"bar": "missed, with a mean error in a change of 0.92 eV, against a bar of 0.35 and 1.76 for predicting no change", "least_change_taken_as_resolved": "0.95 eV"}, "conduction offset": {"bar": "missed, with a mean error in a change of 0.70 eV, against a bar of 0.35 and 1.42 for predicting no change", "least_change_taken_as_resolved": "0.95 eV"}}}, "known_limit": "Our DFT code often warns that a k-mesh, which is shifted off Γ, lacks the crystal's symmetry. For 107 bulk crystals with that warning, the HSE06 gaps were within 0.1 eV of VASP's. Its effect on the slabs is untested.", "warnings": ["Only those faces of PbZrO₃ that have small cells were tried, so it may have one of lower energy.", "Nothing tests how far the two crystals would react in time, or whether this interface could be grown. Other faces, endings or oxygen contents can give very different values."], "substrate": {"formula": "PbZrO3", "space_group": "Pbam", "lattice_lengths_A": [5.88, 11.804, 8.193], "face": "(001)", "cells_in_the_ending": 1, "outer_planes_before_relaxing": "O₄, Zr₄O₄ at 0.5 Å, Pb₄O₄ at 2.4 Å", "on_the_relaxed_bare_face": "each element's outermost atom lies at a depth of 0.0 Å for O, 0.4 Å for Zr and 2.2 Å for Pb", "hse06_gap_eV": 3.53, "r2scan_rvv10_gap_without_spin_orbit_coupling_eV": 3.12, "spin_orbit_coupling_included": true, "bare_ionisation_energy_eV": 5.81, "bare_electron_affinity_eV": 2.28}, "film": {"formula": "Ba3P4", "space_group": "Fdd2", "lattice_lengths_A": [14.824, 18.217, 6.184], "face": "(110)", "cells_in_the_ending": 1, "outer_planes_before_relaxing": "P, Ba₂ at 0.7 Å, P₃ at 1.8 Å, Ba₂ at 2.6 Å", "on_the_relaxed_bare_face": "each element's outermost atom lies at a depth of 0.0 Å for P and 0.6 Å for Ba", "note": "The lattice lengths are the unstrained crystal's, and the bare levels the strained film's.", "hse06_gap_eV": 1.07, "r2scan_rvv10_gap_without_spin_orbit_coupling_eV": 0.64, "spin_orbit_coupling_included": true, "bare_ionisation_energy_eV": 3.37, "bare_electron_affinity_eV": 2.3}, "fit": "1 cell of Ba₃P₄(110) on 1 of PbZrO₃(001), with [001] along [100], in 69.4 Å² and 176 atoms; the film is strained by +0.5% and −4.9% in the plane and +1.7% along its normal", "values": {"valence_offset_eV": 2.05, "conduction_offset_eV": -0.42, "work_of_separation_J_per_m2": 1.03, "shortest_distance_across_A": 2.61, "interface_dipole_eV": -0.4, "alignment": "straddling (type I), with the lower conduction edge in Ba₃P₄ and the higher valence edge in Ba₃P₄"}, "standard_errors": {"valence_offset_eV": 0.02, "conduction_offset_eV": 0.02, "interface_dipole_eV": 0.04}, "definitions": {"valence_offset_eV": "The film's valence edge less the substrate's.", "conduction_offset_eV": "The film's conduction edge less the substrate's.", "work_of_separation_J_per_m2": "The energy to part the interface into two relaxed slabs, with the film still strained.", "shortest_distance_across_A": "The shortest distance between an atom of the substrate and one of the film.", "interface_dipole_eV": "How far joining raises the film's levels against the substrate's, from where a common vacuum level puts them.", "standard_errors": "Rough allowances for tied endings, a field in a slab, charge in r²SCAN's bands or a semimetal's gap on the k-mesh. They aren't statistical, and leave out the method's own error."}, "search": ["the learned potential PET-MAD, with D3's dispersion, relaxed 30 placings of 3 pairs of endings, and has a work of separation of 1.06 J/m² for this one", "PbZrO₃ ends, before relaxing and in one cell of its face, in O₄, Zr₄O₄ at 0.5 Å, Pb₄O₄ at 2.4 Å", "Ba₃P₄ ends, before relaxing and in one cell of its face, in P, Ba₂ at 0.7 Å, P₃ at 1.8 Å, Ba₂ at 2.6 Å"], "other_endings": ["in the same DFT with PbZrO₃ ending in Zr₄O₄, O₄ at 0.5 Å, Pb₄O₄ at 2.3 Å, which ranks 0.00 J/m² behind: valence offset +2.09 eV, conduction offset −0.38 eV, dipole −0.31 eV and work of separation 1.03 J/m², with a bare ionisation energy of 5.76 eV for PbZrO₃ and Ba–O nearest across (its joined cell's furthest atom, of Ba, moved 1.16 Å)", "in the same DFT with PbZrO₃ ending in Pb₄O₄, Zr₄O₄ at 1.9 Å, O₄ at 2.3 Å, which ranks 0.39 J/m² behind: valence offset +1.93 eV, conduction offset −0.54 eV, dipole −0.08 eV and work of separation 0.64 J/m², with a bare ionisation energy of 5.37 eV for PbZrO₃ and Ba–O nearest across (its joined cell's furthest atom, of O, moved 0.47 Å)", "another pair of endings ties with the first, in this ranking or in the potential's alone, so its values could have come first"], "bonding": "shortest distance across 2.61 Å (P–Zr, the film's atom first); contacts within 1.17 times their covalent radii and 0.7 Å of both atoms' shortest: P–Zr 2.9 per nm² at 2.61–3.04 Å, Ba–O 8.6 per nm² at 2.64–3.23 Å", "structure": {"cell_A": [[5.88, 0.0, 0.0], [0.0, 11.804, 0.0], [0.0, 0.0, 60.48]], "symbols": "Pb Pb Pb Pb O O O O O O O O Zr Zr Zr Zr O O O O Pb Pb Pb Pb O O O O O O O O Zr Zr Zr Zr O O O O Pb Pb Pb Pb O O O O O O O O Zr Zr Zr Zr O O O O Pb Pb Pb Pb O O O O O O O O Zr Zr Zr Zr O O O O Pb Pb Pb Pb O O O O O O O O Zr Zr Zr Zr O O O O Pb Pb Pb Pb O O O O O O O O Zr Zr Zr Zr O O O O P Ba Ba P P P Ba Ba P P P Ba Ba P P Ba Ba P P P Ba Ba P P P Ba Ba P P Ba Ba P P P Ba Ba P P P Ba Ba P P Ba Ba P P P Ba Ba P P P Ba Ba P", "substrate_atoms": 120, "positions_from_the_learned_potential_A": [[0.82, 1.59, 6.57], [4.79, 10.03, 6.91], [3.76, 4.32, 6.57], [1.85, 7.67, 6.91], [1.24, 9.85, 6.87], [4.61, 2.26, 7.04], [4.18, 7.85, 6.87], [1.67, 3.64, 7.04], [0.28, 0.32, 8.46], [3.23, 5.58, 8.47], [0.26, 6.09, 8.7], [3.19, 11.62, 8.7], [4.49, 7.27, 8.84], [1.43, 4.41, 8.97], [4.36, 1.49, 8.97], [1.54, 10.44, 8.84], [5.47, 9.19, 8.98], [0.03, 3.01, 9.48], [2.97, 2.89, 9.48], [2.53, 8.52, 8.98], [1.24, 1.54, 10.96], [4.63, 10.25, 10.97], [4.18, 4.36, 10.96], [1.69, 7.46, 10.97], [1.18, 10.56, 10.9], [4.71, 1.02, 10.98], [4.12, 7.15, 10.9], [1.77, 4.88, 10.98], [0.18, 2.82, 12.74], [5.7, 8.99, 12.74], [2.76, 8.72, 12.74], [3.12, 3.09, 12.74], [1.42, 4.43, 13.01], [4.46, 7.37, 13.01], [1.52, 10.34, 13.01], [4.36, 1.47, 13.01], [0.0, 5.9, 13.19], [2.94, 0.0, 13.19], [0.0, 0.0, 13.4], [2.94, 5.9, 13.4], [1.19, 1.45, 15.06], [4.69, 10.35, 15.06], [4.13, 4.45, 15.06], [1.75, 7.35, 15.06], [1.32, 9.95, 15.06], [4.56, 1.86, 15.06], [4.26, 7.76, 15.06], [1.62, 4.04, 15.06], [0.0, 0.0, 16.71], [2.94, 5.9, 16.71], [0.0, 5.9, 16.92], [2.94, 0.0, 16.92], [4.46, 7.37, 17.1], [1.42, 4.43, 17.1], [4.36, 1.47, 17.1], [1.52, 10.34, 17.1], [5.7, 8.99, 17.37], [0.18, 2.82, 17.37], [3.12, 3.09, 17.37], [2.76, 8.72, 17.37], [1.23, 1.52, 19.15], [4.65, 10.28, 19.15], [4.17, 4.38, 19.15], [1.71, 7.42, 19.15], [1.18, 10.69, 19.15], [4.7, 1.11, 19.15], [4.12, 7.01, 19.15], [1.76, 4.79, 19.15], [0.18, 2.82, 20.94], [5.7, 8.99, 20.94], [2.76, 8.72, 20.94], [3.12, 3.09, 20.94], [1.42, 4.43, 21.2], [4.46, 7.37, 21.2], [1.52, 10.34, 21.2], [4.36, 1.47, 21.2], [0.0, 5.9, 21.38], [2.94, 0.0, 21.38], [0.0, 0.0, 21.59], [2.94, 5.9, 21.59], [1.19, 1.45, 23.25], [4.69, 10.35, 23.25], [4.13, 4.45, 23.25], [1.75, 7.35, 23.25], [1.32, 9.95, 23.25], [4.56, 1.86, 23.25], [4.26, 7.76, 23.25], [1.62, 4.04, 23.25], [0.0, 0.0, 24.91], [2.94, 5.9, 24.91], [0.02, 5.9, 25.04], [3.0, 11.75, 25.21], [4.51, 7.35, 25.27], [1.43, 4.45, 25.29], [4.4, 1.5, 25.29], [1.49, 10.35, 25.27], [5.73, 8.98, 25.56], [0.15, 2.82, 25.47], [2.98, 2.94, 25.61], [2.82, 8.78, 25.66], [1.52, 1.8, 27.24], [4.41, 10.26, 27.2], [4.42, 4.41, 27.7], [1.84, 7.45, 27.43], [1.21, 10.77, 27.33], [4.61, 1.16, 27.4], [4.3, 7.06, 27.33], [1.39, 4.46, 27.41], [5.69, 3.11, 29.46], [5.82, 9.04, 29.44], [2.88, 8.89, 28.84], [2.89, 2.81, 29.12], [1.56, 4.4, 29.44], [4.62, 7.43, 29.33], [1.45, 10.49, 29.23], [4.45, 1.41, 29.34], [0.15, 5.98, 29.66], [3.08, 11.64, 29.69], [0.06, 0.07, 29.96], [3.21, 5.59, 29.35], [0.54, 4.55, 53.91], [0.42, 1.54, 53.16], [1.78, 7.3, 53.23], [1.82, 4.21, 52.19], [4.83, 8.34, 52.23], [0.2, 10.17, 52.32], [3.18, 10.62, 50.96], [4.7, 4.99, 51.34], [0.25, 11.61, 50.46], [4.7, 1.52, 50.5], [1.74, 5.62, 50.3], [1.8, 2.53, 49.33], [0.32, 8.45, 49.28], [0.36, 5.26, 48.61], [3.3, 9.29, 48.09], [3.27, 6.07, 47.42], [4.75, 0.25, 47.35], [4.65, 8.93, 46.38], [1.83, 1.21, 46.32], [3.18, 2.96, 46.31], [0.25, 3.73, 45.43], [1.71, 9.62, 45.42], [3.18, 4.48, 44.55], [1.84, 6.24, 44.52], [4.65, 10.32, 44.47], [4.75, 7.19, 43.5], [3.27, 1.37, 43.42], [3.3, 9.96, 42.76], [0.36, 2.19, 42.24], [0.33, 10.77, 41.57], [1.81, 4.95, 41.5], [1.71, 1.83, 40.53], [4.77, 5.91, 40.48], [0.24, 7.67, 40.46], [3.19, 8.43, 39.58], [4.65, 2.52, 39.58], [0.24, 9.18, 38.7], [4.78, 10.95, 38.67], [1.71, 3.22, 38.63], [1.81, 0.09, 37.65], [0.33, 6.08, 37.58], [0.36, 2.86, 36.91], [3.28, 6.81, 36.56], [3.22, 3.64, 35.59], [4.68, 9.64, 35.69], [4.64, 6.4, 34.85], [1.76, 10.66, 34.41], [3.2, 0.54, 34.37], [0.28, 1.54, 33.92], [1.7, 7.27, 33.92], [3.26, 2.0, 32.59], [1.85, 3.75, 32.46], [4.73, 7.77, 33.09], [4.68, 4.77, 31.66], [4.4, 10.58, 31.68], [3.25, 7.7, 31.52]], "relaxed_positions_A": [[0.82, 1.59, 6.57], [4.79, 10.03, 6.91], [3.76, 4.32, 6.57], [1.85, 7.67, 6.91], [1.24, 9.85, 6.87], [4.61, 2.26, 7.04], [4.18, 7.85, 6.87], [1.67, 3.64, 7.04], [0.28, 0.32, 8.46], [3.23, 5.58, 8.47], [0.26, 6.09, 8.7], [3.19, 11.62, 8.7], [4.49, 7.27, 8.84], [1.43, 4.41, 8.97], [4.36, 1.49, 8.97], [1.54, 10.44, 8.84], [5.47, 9.19, 8.98], [0.03, 3.01, 9.48], [2.97, 2.89, 9.48], [2.53, 8.52, 8.98], [1.24, 1.54, 10.96], [4.63, 10.25, 10.97], [4.18, 4.36, 10.96], [1.69, 7.46, 10.97], [1.18, 10.56, 10.9], [4.71, 1.02, 10.98], [4.12, 7.15, 10.9], [1.77, 4.88, 10.98], [0.18, 2.82, 12.74], [5.7, 8.99, 12.74], [2.76, 8.72, 12.74], [3.12, 3.09, 12.74], [1.42, 4.43, 13.01], [4.46, 7.37, 13.01], [1.52, 10.34, 13.01], [4.36, 1.47, 13.01], [0.0, 5.9, 13.19], [2.94, 0.0, 13.19], [0.0, 0.0, 13.4], [2.94, 5.9, 13.4], [1.19, 1.45, 15.06], [4.69, 10.35, 15.06], [4.13, 4.45, 15.06], [1.75, 7.35, 15.06], [1.32, 9.95, 15.06], [4.56, 1.86, 15.06], [4.26, 7.76, 15.06], [1.62, 4.04, 15.06], [0.0, 0.0, 16.71], [2.94, 5.9, 16.71], [0.0, 5.9, 16.92], [2.94, 0.0, 16.92], [4.46, 7.37, 17.1], [1.42, 4.43, 17.1], [4.36, 1.47, 17.1], [1.52, 10.34, 17.1], [5.7, 8.99, 17.37], [0.18, 2.82, 17.37], [3.12, 3.09, 17.37], [2.76, 8.72, 17.37], [1.23, 1.52, 19.15], [4.65, 10.28, 19.15], [4.17, 4.38, 19.15], [1.71, 7.42, 19.15], [1.18, 10.69, 19.15], [4.7, 1.11, 19.15], [4.12, 7.01, 19.15], [1.76, 4.79, 19.15], [0.18, 2.82, 20.94], [5.7, 8.99, 20.94], [2.76, 8.72, 20.94], [3.12, 3.09, 20.94], [1.42, 4.43, 21.2], [4.46, 7.37, 21.2], [1.52, 10.34, 21.2], [4.36, 1.47, 21.2], [0.0, 5.9, 21.38], [2.94, 0.0, 21.38], [0.0, 0.0, 21.59], [2.94, 5.9, 21.59], [1.19, 1.45, 23.25], [4.69, 10.35, 23.25], [4.13, 4.45, 23.25], [1.75, 7.35, 23.25], [1.32, 9.95, 23.25], [4.56, 1.86, 23.25], [4.26, 7.76, 23.25], [1.62, 4.04, 23.25], [0.0, 0.0, 24.91], [2.94, 5.9, 24.91], [0.02, 5.91, 25.01], [2.99, 11.75, 25.17], [4.51, 7.35, 25.28], [1.43, 4.45, 25.3], [4.4, 1.49, 25.3], [1.5, 10.35, 25.28], [5.73, 8.98, 25.57], [0.15, 2.81, 25.45], [2.99, 2.95, 25.6], [2.81, 8.76, 25.64], [1.5, 1.8, 27.26], [4.42, 10.23, 27.28], [4.41, 4.38, 27.69], [1.83, 7.44, 27.41], [1.24, 10.8, 27.33], [4.61, 1.16, 27.4], [4.28, 7.05, 27.32], [1.4, 4.45, 27.4], [5.7, 3.1, 29.42], [5.8, 9.04, 29.3], [2.87, 8.88, 28.81], [2.9, 2.81, 29.11], [1.56, 4.4, 29.46], [4.6, 7.41, 29.32], [1.46, 10.48, 29.23], [4.45, 1.41, 29.35], [0.14, 5.97, 29.66], [3.1, 11.62, 29.66], [0.06, 0.05, 29.96], [3.21, 5.6, 29.35], [0.54, 4.56, 53.92], [0.42, 1.54, 53.17], [1.78, 7.31, 53.23], [1.82, 4.22, 52.2], [4.83, 8.35, 52.24], [0.2, 10.18, 52.32], [3.18, 10.63, 50.97], [4.7, 5.0, 51.35], [0.25, 11.62, 50.47], [4.7, 1.53, 50.51], [1.74, 5.63, 50.31], [1.8, 2.54, 49.34], [0.32, 8.45, 49.29], [0.36, 5.26, 48.62], [3.3, 9.3, 48.1], [3.27, 6.08, 47.43], [4.75, 0.26, 47.36], [4.65, 8.94, 46.39], [1.83, 1.21, 46.33], [3.18, 2.97, 46.32], [0.25, 3.73, 45.43], [1.71, 9.63, 45.43], [3.18, 4.49, 44.56], [1.84, 6.25, 44.53], [4.65, 10.33, 44.48], [4.75, 7.2, 43.51], [3.27, 1.38, 43.43], [3.3, 9.97, 42.77], [0.36, 2.19, 42.25], [0.33, 10.78, 41.58], [1.81, 4.96, 41.51], [1.71, 1.84, 40.54], [4.77, 5.92, 40.48], [0.24, 7.67, 40.47], [3.19, 8.44, 39.59], [4.65, 2.53, 39.58], [0.24, 9.19, 38.71], [4.78, 10.95, 38.68], [1.71, 3.23, 38.63], [1.81, 0.1, 37.66], [0.33, 6.08, 37.58], [0.36, 2.86, 36.92], [3.3, 6.81, 36.56], [3.22, 3.68, 35.61], [4.68, 9.65, 35.7], [4.65, 6.4, 34.81], [1.79, 10.69, 34.38], [3.21, 0.61, 34.36], [0.29, 1.58, 33.92], [1.71, 7.37, 33.94], [3.28, 2.02, 32.55], [1.86, 3.78, 32.41], [4.76, 7.78, 33.05], [4.69, 4.81, 31.7], [4.39, 10.62, 31.73], [3.24, 7.76, 31.51]], "largest_force_eV_per_A": 0.072}, "run_times": ["structure search with the learned potential PET-MAD and D3 (176 atoms): 635 s on 16 vCPUs (AMD EPYC).", "r²SCAN+rVV10 potentials and edges of a bulk crystal in our DFT code, 2 runs (14 to 40 atoms): 16 to 18 s each on 16 vCPUs (Intel Xeon).", "HSE06 band edges of a bulk crystal in our DFT code (40 atoms): 50 s on 60 vCPUs (AMD EPYC).", "HSE06 band edges of a bulk crystal in our DFT code (14 atoms): 19 s on 16 vCPUs (AMD EPYC).", "r²SCAN+rVV10 relaxation of a slab in our DFT code, 7 runs (56 to 176 atoms): 66 to 962 s each on 16 vCPUs (AMD EPYC, Intel Xeon).", "r²SCAN+rVV10 single point of a slab in our DFT code, 7 runs (56 to 176 atoms): 55 to 395 s each on 16 vCPUs (AMD EPYC, Intel Xeon)."]}